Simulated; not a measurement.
{"formula": "Fr2Ga2SeS3", "space_group": "P1", "property": "band gap", "method": {"name": "HSE06, without phonons or spin–orbit coupling, but for the values that name the coupling", "program": "dft", "known_error": "In our tests on 150 semiconductors to which it gave 1 to 4 eV, HSE06 missed the measured gap by 0.3 eV on average, and was up to about 1 eV too narrow in ionic ones."}, "notes": ["The change that spin–orbit coupling makes to the gap is from HSE06 made self-consistent with it.", "In our tests on 16 gaps under 4 eV, HSE06 with the coupling was 0.2 eV narrower than measured on average, and it can be 1 eV narrower in an ionic crystal.", "The remaining notes are on the crystal's structure and ground state.", "Nearly all the compounds of Fr from which the hull is built are copies of like elements' compounds, so a missing competing phase is likelier than usual."], "structure": {"cell": {"a": 5.988, "b": 7.271, "c": 7.31, "alpha": 118.28, "beta": 103.82, "gamma": 99.77}, "sites": [["Fr", "1a", 0, 0, 0], ["Fr", "1a", 0.4773, 0.3109, 0.7299], ["Ga", "1a", -0.0005, 0.658, 0.3702], ["Ga", "1a", 0.4946, 0.662, 0.3647], ["Se", "1a", 0.6642, 0.3684, 0.3019], ["S", "1a", 0.1416, 0.5677, 0.085], ["S", "1a", 0.3535, 0.7585, 0.6512], ["S", "1a", 0.8243, 0.9268, 0.4301]], "relaxed_in": "r²SCAN+rVV10", "starting_structure": "a guess, made by putting other elements into another crystal's structure, with its cell estimated from like compounds, by learned potentials and a fit to DFT's volumes"}, "values": {"band_gap_eV": 3.86, "gap_type": "direct", "valence_top_at": "Γ", "conduction_bottom_at": "Γ", "least_direct_gap_eV": 3.86, "band_gap_with_spin_orbit_eV": 3.8, "gap_type_with_spin_orbit": "indirect, but nearly direct", "least_direct_gap_with_spin_orbit_eV": 3.81}, "ground_state": {"method": "r²SCAN+rVV10", "program": "dft", "energy_above_hull_meV_per_atom": 1, "band_gap_eV": 3.32, "band_gap_with_spin_orbit_eV": 3.28, "magnetic_order": "none"}, "run_times": {"this_property": ["HSE06 single point with band energies, 2 runs (8 atoms): 15 s (18 k-points, bands at 1 k-point) and 71 s (36 k-points, bands at 11 k-points) on 16 vCPUs (Intel Xeon).", "HSE06+SOC single point with band energies (8 atoms, 18 k-points, bands at 1 k-point): 5.5 min on 32 vCPUs (Intel Xeon).", "Together these used 3.3 vCPU-hours."]}}